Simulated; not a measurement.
{"series": "Adsorption of PH3 on bixbyite In₂O₃(111)", "what_changes": "how the surface is ended", "about": "These values are gathered from the members' own records, and the series may have further members that aren't given here. A pair of members is compared in the methods that have both. The methods disagree on it if two put it in opposite orders, each by more than any stated margin, and it's otherwise too close to tell if one is within that margin. Signs are counted likewise. A percentage is null where the mean size is within the margin. Agreement between methods doesn't show that they're right.", "quantities": [{"quantity": "adsorption energy, in eV", "methods_and_checks": ["Plane-wave PAW DFT, with one adsorbate in a periodic slab's cell. A learned potential proposed the poses, r²SCAN+rVV10 relaxed the best, and the other functionals took its lowest structure, which they relaxed again on metals and left as it was elsewhere, so another form may be lower in them. Each value is for the lowest structure found in which the adsorbate stays whole, counted from the clean slab and the free adsorbate, and is negative for binding. A member that reacted in every start, or in effect in its lowest structure, is missing. Reactions weren't searched for and no barrier was calculated, so a member with no remark on a lower product may be only metastable too. Members can also differ in their cell, as each one's coverage shows, and unlike surfaces in their slab's thickness and in how fully they're ended."], "members": [{"member": "fluorinated bixbyite In₂O₃(111), with 3.4 bridging F per nm²", "note": "0.6 per nm²; P bonded to the surface's In at 2.73 Å; its class is unchecked against measurements", "r²SCAN+rVV10": -0.85, "rev-vdW-DF2": -0.73, "RPBE-D3": -0.66, "HSE06-D3": -0.91, "ωB97M-V": -0.8}, {"member": "hydroxylated bixbyite In₂O₃(111), with 3.4 bridging OH per nm²", "note": "0.6 per nm²; P bonded to the surface's In at 2.76 Å; its class is unchecked against measurements", "r²SCAN+rVV10": -0.64, "rev-vdW-DF2": -0.53, "RPBE-D3": -0.49, "HSE06-D3": -0.7, "ωB97M-V": -0.58}], "agreement": {"margin": 0.05, "all methods": {"on_each_member's_sign": {"agree": 2, "disagree": 0}, "on_each_pair's_order": {"agree": 1, "disagree": 0}}, "rev-vdW-DF2 against r²SCAN+rVV10": {"on_each_member's_sign": {"agree": 2, "disagree": 0}, "on_each_pair's_order": {"agree": 1, "disagree": 0}, "mean_difference": 0.115, "mean_absolute_difference_as_percent_of_the_mean_size": 15.4, "mean_absolute_difference_in_changes_between_members_as_percent_of_their_mean_size": 4.8}, "RPBE-D3 against r²SCAN+rVV10": {"on_each_member's_sign": {"agree": 2, "disagree": 0}, "on_each_pair's_order": {"agree": 1, "disagree": 0}, "mean_difference": 0.17, "mean_absolute_difference_as_percent_of_the_mean_size": 22.8, "mean_absolute_difference_in_changes_between_members_as_percent_of_their_mean_size": 19.0}, "HSE06-D3 against r²SCAN+rVV10": {"on_each_member's_sign": {"agree": 2, "disagree": 0}, "on_each_pair's_order": {"agree": 1, "disagree": 0}, "mean_difference": -0.06, "mean_absolute_difference_as_percent_of_the_mean_size": 8.1, "mean_absolute_difference_in_changes_between_members_as_percent_of_their_mean_size": 0.0}, "ωB97M-V against r²SCAN+rVV10": {"on_each_member's_sign": {"agree": 2, "disagree": 0}, "on_each_pair's_order": {"agree": 1, "disagree": 0}, "mean_difference": 0.055, "mean_absolute_difference_as_percent_of_the_mean_size": 7.4, "mean_absolute_difference_in_changes_between_members_as_percent_of_their_mean_size": 4.8}}}]}